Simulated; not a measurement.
{"formula": "Zr4Cu2O", "space_group": "Fd-3m", "property": "phonon-limited electrical resistivity", "method": {"name": "An attempt at harmonic phonons and their coupling to the electrons by linear response in r²SCAN, without spin–orbit coupling, and then at the Boltzmann equation, whose result our own script scales to the converged plasma energy", "program": "dft", "known_error": "In our tests it gave 0.35 to 1.6 times the measured resistivities of 37 compounds, and typically 0.85 times."}, "notes": ["The DFT code relaxed the crystal again in r²SCAN, where its volume is the same. Linear response gave its harmonic phonons and their coupling to the electrons, on a mesh that stands for a supercell 12 Å wide. The electrons' smearing of 0.4 eV, with which the phonons were calculated, can hide a weak charge-density wave. For the sums over the Fermi surface, the phonons and their coupling were interpolated onto a much denser mesh."], "caution": "Some of these results are doubtful; see the notes after them.", "values": {"resistivity_300K_microohm_cm": null}, "structure": {"origin_choice": 2, "cell": {"a": 12.271}, "sites": [["Zr", "16c", 0, 0, 0], ["Zr", "48f", 0.4424, 0.125, 0.125], ["Cu", "32e", 0.2083, 0.2083, 0.2083], ["O", "16d", 0.5, 0.5, 0.5]], "relaxed_in": "r²SCAN", "starting_structure": "a guess, made by putting other elements into another crystal's structure, and relaxing or resizing it with learned potentials"}, "ground_state": {"method": "r²SCAN", "program": "dft", "energy_above_hull_meV_per_atom": 0, "magnetic_order": "ferromagnetic", "kind_of_order_is_decided_in_this_method": false}, "notes_on_the_results": {"notes": ["No value is given. The ground state has moments, which a run in PBEsol didn't keep, and this calculation is of the crystal without them.", "The run for the linear response has 2.5 times as many states at the Fermi level as the ground state's, so its coupling could be that of another state. Relaxed again, its volume is the same. The run's numbers follow all the same. They may be far off.", "By the Boltzmann equation, phonons give a perfect crystal 225 μΩ cm at 300 K.", "Carriers, in r²SCAN: a plasma energy of 2.06 eV, 1.46 states per eV per atom at the Fermi level, and a root mean square speed of 0.14 × 10⁶ m/s. The density of states is averaged over much less than 0.1 eV, and a mean over that range differs from it.", "Scattering: λ = 1.19, and λ_tr = 1.18 with each collision counted by how much it turns the current. Half of λ_tr comes from phonons under 13.5 meV. The lifetime, by Drude's formula, is 5.16 fs.", "In μΩ cm, the resistivity is 1207 λ_tr over the square of the plasma energy in eV, times 0.96 for how fully 300 K excites the phonons, and times 0.69 for the rest: the current favours the states that scatter least, and the bands change within kT of the Fermi level. With only the temperature and the phonons' excitation changed, as in Ziman's formula, it rises by 0.357% per K at 300 K, and falls to 39.8 μΩ cm at 77 K, where that formula errs high. Half of the resistivity at 77 K comes from phonons under 11.1 meV.", "The mean free path, weighted by the current, is 1.32 nm. That is so short that a real crystal's resistivity would begin to saturate, below this value. A square wire 8 nm wide along an edge of the cubic cell would have 251 μΩ cm, if its walls scatter every electron diffusely. Wires in other directions may differ: in our two tests on cubic metals, they gave up to 7% more in NiAl, and about twice as much in ReO₃.", "By Drude's formula, the resistivity is scaled from the plasma energy on the Fermi surface's mesh to the converged one. The mean free path isn't scaled, and its change with the mesh isn't given. With an eighth of the points on the mesh for the Fermi surface, the resistivity comes out 1% lower, and the wire's differs by 1%. The full mesh's density of states is within 3% of the converged one. The phonons' own mesh wasn't refined. At q = (0.5, 0.5, 0.5) in the reciprocal axes of the cell that is given, where a distortion would double the primitive cell, the phonons are merely interpolated, so an instability there could be missed.", "The Fermi level lies on a narrow peak, where the density of states is 71% above its mean over about 0.2 eV either way. The smeared phonons don't feel that peak, and scattering would wash it out, so λ may be too high. Spin fluctuations are left out, and if they are strong here they would add to the resistivity.", "The remaining notes are on the crystal's structure and ground state.", "The magnetic order is undecided, since a rougher run with opposed spins, which are slight within the atomic spheres, ended near or below parallel spins and wasn't followed up. DFT often gives a metal weak moments that the real one lacks, so this one's may not be real."]}, "run_times": {"this_property": ["r²SCAN single point (28 atoms, 3×3×3 k-mesh): 10 s on 4 vCPUs (AMD EPYC).", "r²SCAN single point (28 atoms, 6×6×6 k-mesh): 13 s on 16 vCPUs (AMD EPYC).", "r²SCAN relaxation (28 atoms, 5×5×5 k-mesh, 4 steps): 17 s on 16 vCPUs (AMD EPYC).", "r²SCAN DFPT electron–phonon coupling with its ground state, Boltzmann resistivity and Eliashberg equations (28 atoms, 108 k-points, 4-point q-mesh, 2,048-point fine k- and q-mesh): 2.3 h on 60 vCPUs (Intel Xeon).", "Together these used 137 vCPU-hours."]}}